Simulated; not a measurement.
{"formula": "EuBr2·6H2O", "space_group": "P321", "property": "magnetic ground state among collinear orders", "method": {"name": "r²SCAN+rVV10", "program": "dft", "known_error": "On compounds whose moments are Eu's in our tests, it told rightly whether a magnet has a net moment or is an antiferromagnet in 40 of 65, gave a net moment to 25 of the 51 antiferromagnets, and gave moments to all 6 that have no magnetic order. Its competing phases and elements may have used any of our builds. Put on one zero, their energies agreed within 0.13 meV per atom in nine of ten, but about one magnetic run in fifty ended in another state."}, "notes": ["The moments are spins alone, and a site's is that within a sphere whose radius is about 0.4 of its atom's shortest bond.", "r²SCAN can make the volume of a compound of divalent Eu 5% too small.", "r²SCAN puts europium's filled 4f states too high, so the real gap may be much wider than r²SCAN's."], "caution": "Some of these results are doubtful; see the notes after them.", "structure": {"cell": {"a": 8.138, "c": 4.058}, "sites": [["Eu", "1a", 0, 0, 0], ["O", "3e", 0.3128, 0, 0], ["O", "3f", 0.7864, 0, 0.5], ["H", "6g", 0.0957, 0.4326, 0.0955], ["H", "6g", 0.109, 0.7673, 0.5214], ["Br", "2d", "1/3", "2/3", 0.4409]], "relaxed_in": "r²SCAN+rVV10", "starting_structure": "a guess, made by putting other elements into another crystal's structure, and relaxing or resizing it with learned potentials"}, "values": {"magnetic_order": "ferromagnetic", "kind_of_order_is_decided_in_this_method": false, "net_moment_μB_per_formula_unit": 7.0, "magnetisation_T": 0.35, "site_moments_μB": {"Eu": 6.78}, "list_of_orders": [{"order": "parallel spins", "energy_meV_per_magnetic_atom": 0}, {"order": "spins opposed in none of the Eu–Eu pairs at 4.06 Å and 2/3 at 8.14 Å", "energy_meV_per_magnetic_atom": 0.0}, {"order": "spins opposed in all of the Eu–Eu pairs at 4.06 Å and none at 8.14 Å", "energy_meV_per_magnetic_atom": 0.1}, {"order": "spins opposed in all of the Eu–Eu pairs at 4.06 Å and 2/3 at 8.14 Å", "energy_meV_per_magnetic_atom": 0.1}]}, "ground_state": {"method": "r²SCAN+rVV10", "program": "dft", "energy_above_hull_meV_per_atom": 0}, "notes_on_the_results": {"notes": ["By their coarse meshes of k-points, the list's energies can be several meV off.", "The lowest orders that were compared lie within 1 meV per magnetic atom of each other, so in this method the crystal would order only below about 10 K, if at all, unless other pairs of spins couple more strongly.", "The magnetic order is undecided, since the lowest states are too close to rank with confidence. One of them has opposed spins and no net moment, and the values are for another.", "This is the lowest state found from four collinear starts. The list's distances and energies, per Eu, are from rougher runs with fewer k-points, on the structure relaxed from parallel spins. With the full k-points, and relaxed only where that promised a gain, the best other state lies within 0.1 meV per Eu of it."]}}